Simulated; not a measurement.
{"formula": "Al(TeO3)F", "space_group": "P2_1/c", "property": "lattice thermal conductivity", "of": {"temperature_K": 600}, "method": {"name": "the phonons' Boltzmann equation with three-phonon, four-phonon and isotope scattering, and wave-like tunnelling between branches, on forces from r²SCAN", "program": "The DFT code, phono3py 4.13 and FourPhonon 1.3, with our own scripts for the force constants", "known_error": "In our test of r²SCAN near 300 K on 44 crystals that are bonded in three dimensions, it lay typically 13% above single crystals' measured values and 50% above polycrystals', and one in ten was off by a factor of 2."}, "notes": ["The crystal is taken as perfectly ordered, and any mixing of its elements on one kind of site, as in a solid solution, would usually lower the conductivity, and greatly if their masses differ widely.", "The conductivity is a mean over directions, for the perfect lattice as it is at 0 K, whether or not that survives to this temperature.", "The force constants were fitted to the forces in 70 randomly displaced supercells, with Born charges found by perturbation theory with r²SCAN.", "The strongest bonds set the cubic forces' share, which says little of a loosely held atom.", "The carriers' medians are weighted by the heat that each mode carries, and that of the free path needn't be the product of the other two. These medians follow whichever modes still carry the heat, so more scattering can raise them.", "Branches are counted from the lowest at each wavevector.", "The phonons' mesh has 243 wavevectors, and a listed mode's share of the heat is that of all its equivalent wavevectors together. The modes nearest Γ also stand for the longer waves that the mesh misses, so their shares, and those of the lowest frequencies, depend on the mesh.", "Tunnelling between branches is in the conductivity, and is left out of the shares of the heat and of the medians.", "An element's sites are numbered in the order in which the structure lists them.", "Wavevectors q are in the reciprocal axes of the conventional cell.", "The values leave out spin–orbit coupling.", "The remaining notes are on the crystal's structure and ground state.", "The gap in r²SCAN is typically 20 to 30% too narrow, by our tests.", "With spin–orbit coupling a gap in r²SCAN is usually too narrow, so it needn't be nearer the real one than the gap without."], "structure": {"cell": {"a": 5.051, "b": 4.874, "c": 12.365, "beta": 106.39}, "sites": [["Al", "4e", 0.1043, 0.2466, 0.0669], ["Te", "4e", 0.3225, 0.1925, 0.8316], ["O", "4e", 0.0752, 0.0758, 0.696], ["O", "4e", 0.1102, 0.0627, 0.9296], ["O", "4e", 0.4507, 0.1245, 0.1504], ["F", "4e", 0.226, 0.5596, 0.0105]], "relaxed_in": "r²SCAN", "starting_structure": "a guess, made by putting other elements into another crystal's structure, and relaxing or resizing it with learned potentials"}, "values": {"conductivity_W_per_m_K": 4.5, "conductivity_by_axis_W_per_m_K": {"a": 4.2, "b": 4.5, "c": 4.6}, "principal_conductivities_W_per_m_K": [4.1, 4.5, 4.9], "isotopically_pure_conductivity_W_per_m_K": 4.5, "conductivity_in_100_nm_grains_W_per_m_K": 3.5, "conductivity_by_axis_within_one_100_nm_grain_W_per_m_K": {"a": 3.3, "b": 3.5, "c": 3.5}, "frequency_below_which_heat_is_carried_in_100_nm_grains_cm-1": {"50%": 81, "90%": 308}, "percent_of_heat_by_the_lowest_three_branches_in_100_nm_grains": 54, "lattice_thermal_diffusivity_mm2_per_s": 1.4, "isochoric_heat_capacity_MJ_per_m3_K": 3.11, "heat_carriers": {"median_free_path_nm": 22, "median_speed_km_per_s": 2.9, "median_lifetime_ps": 7.0, "percent_of_heat_capacity_that_carries_half_the_heat": 0.79}, "frequency_below_which_heat_is_carried_cm-1": {"50%": 67, "90%": 262}, "percent_of_heat_by_frequency_cm-1": {"0 to 50": 37, "50 to 100": 36, "100 to 150": 9, "150 to 200": 4, "200 to 250": 3, "250 to 300": 3, "300 to 350": 2, "350 to 400": 1, "over 400": 4}, "percent_of_heat_by_branch": {"1": 24, "2": 24, "3": 16, "4": 5, "5": 6, "6": 2, "7 to 72": 23}, "modes_that_carry_the_most_heat": [{"branch": 3, "at": "q = (0, 1/9, 0)", "equivalent_wavevectors": 2, "frequency_cm-1": 40, "speed_km_per_s": 4.8, "lifetime_ps": 29, "percent_of_heat": 3.5}, {"branch": 2, "at": "q = (1/9, 0, 0)", "equivalent_wavevectors": 2, "frequency_cm-1": 27, "speed_km_per_s": 3.6, "lifetime_ps": 46, "percent_of_heat": 3.0}, {"branch": 3, "at": "q = (1/9, 0, 0)", "equivalent_wavevectors": 2, "frequency_cm-1": 40, "speed_km_per_s": 5.6, "lifetime_ps": 16, "percent_of_heat": 2.5}, {"branch": 1, "at": "q = (1/9, 1/9, 0)", "equivalent_wavevectors": 4, "frequency_cm-1": 31, "speed_km_per_s": 2.8, "lifetime_ps": 35, "percent_of_heat": 2.5}, {"branch": 2, "at": "q = (0, 1/9, 0)", "equivalent_wavevectors": 2, "frequency_cm-1": 28, "speed_km_per_s": 3.6, "lifetime_ps": 38, "percent_of_heat": 2.5}, {"branch": 1, "at": "q = (0, 0, 1/3)", "equivalent_wavevectors": 2, "frequency_cm-1": 34, "speed_km_per_s": 3.5, "lifetime_ps": 27, "percent_of_heat": 2.2}, {"branch": 2, "at": "q = (1/9, 1/9, 0)", "equivalent_wavevectors": 4, "frequency_cm-1": 38, "speed_km_per_s": 3.3, "lifetime_ps": 22, "percent_of_heat": 2.1}, {"branch": 3, "at": "q = (1/9, 1/9, 0)", "equivalent_wavevectors": 4, "frequency_cm-1": 58, "speed_km_per_s": 5.1, "lifetime_ps": 9.1, "percent_of_heat": 2.1}], "heat_capacity_weighted_anharmonic_linewidth_percent_of_frequency": 2.8, "cubic_forces_at_classical_thermal_displacements_percent_of_harmonic": 19, "four_phonon_percent_of_heat_carrying_phonons_scattering": 7, "tunnelling_percent_of_conductivity": 15}, "ground_state": {"method": "r²SCAN", "program": "dft", "energy_above_hull_meV_per_atom": 0, "magnetic_order": "none"}, "notes_on_the_results": {"notes": ["The direction of the lowest principal value lies 22° from a.", "The conductivity would be 6% higher without four-phonon scattering, and unchanged in the relaxation-time approximation.", "Our own correction for the longest sound waves, which phono3py's mesh samples poorly, gives 13% of the conductivity.", "The grains' walls are taken to scatter every phonon. The conductivity in grains includes 0.66 W/(m K) of tunnelling, which was calculated again with the walls' scattering added to the modes' widths. The values by axis within one grain include tunnelling.", "Tunnelling isn't calculated again for the mean values without four-phonon scattering and with one isotope of each element, but is held at 0.65 W/(m K).", "By the fitted force constants, the lowest optical mode at Γ is 85 cm⁻¹, moving the atoms mostly along b, with 56% of its kinetic energy on Te, 20% on O (11% on O3), 14% on Al and 10% on F; and the lowest mode of the waves that double the cell, at q = (0, 0, 1/2), is 49 cm⁻¹, moving the atoms mostly along b, with 62% of its kinetic energy on Te, 20% on O and 11% on Al. A mode can be low because its atoms are heavy, so these shares needn't show which atom is held most loosely.", "A separate calculation of its harmonic spectrum, by frozen waves, found no imaginary mode at its own wavevectors."]}, "run_times": {"this_property": ["Drawing of randomly displaced supercells: 2 s on 4 vCPUs (AMD EPYC).", "r²SCAN single point, 54 runs: from 6 s (96 atoms, 3 k-points) to 34 s (120 atoms, 2×2×2 k-mesh) on 16 vCPUs (AMD EPYC), summing to 12 min.", "r²SCAN single point, 20 runs: from 14 s (72 atoms, 3 k-points) to 20 s (96 atoms, 2 k-points) on 4 vCPUs (AMD EPYC), summing to 5.9 min.", "r²SCAN DFPT permittivity and Born charges with their ground state (24 atoms, 32 k-points, further k-points of its own for the field's response): 16 s on 16 vCPUs (AMD EPYC).", "phono3py and FourPhonon, phonon Boltzmann transport with three-phonon scattering and randomly sampled four-phonon processes, after a fit of force constants to given forces (24 atoms, 243 three-phonon q-points): 5.9 min on 16 vCPUs (AMD EPYC).", "Together these used 5.1 vCPU-hours."]}}